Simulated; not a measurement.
{"material": "TaRh3", "structure_type": "space group Pm-3m", "space_group": "Pm-3m (221)", "method": "Plane-wave PAW DFT, on a perfect, fully ordered crystal. r²SCAN, PBEsol and RPBE each relaxed it at 0 K within its space group, and searched its primitive cell for a lower electronic or magnetic state. Each keeps its own lattice. The main method is r²SCAN, whose lattice and moments any further method takes, with no such search. Spin–orbit coupling is left out unless it's named. The values are thermal means at 295 K over the interpolated bands' Fermi surface, of both spins. ρλ is the resistivity times the mean free path if every state has the same path, and at equal specularity and reflection a lower one usually means that walls and grain boundaries cost less. Its mean is that of the mean conductivity. The ballistic conductance is per area of the named plane. Sheets are counted in the double-zone scheme where the space group sticks bands together. A separate HSE06 run did search for a lower state, and the doubts give its result. These values have no lab check of their own.", "conventional_cell_by_method": {"r²SCAN": {"a_A": 3.8649}, "PBEsol": {"a_A": 3.8467}, "RPBE": {"a_A": 3.9141}}, "primitive_cell_in_r²SCAN": {"vectors_A": [[3.8649, 0.0, 0.0], [0.0, 3.8649, 0.0], [0.0, 0.0, 3.8649]], "fractional_sites": [["Ta", 0.0, 0.0, 0.0], ["Rh", 0.0, 0.5, 0.5], ["Rh", 0.5, 0.0, 0.5], ["Rh", 0.5, 0.5, 0.0]]}, "by_method": {"r²SCAN": {"rho_lambda_1e-16_ohm_m2": 9.98, "ballistic_conductance_1e15_S_m2": {"(001)": 0.765, "(110)": 0.737, "(111)": 0.75, "mean over all planes": 0.751}, "area_of_both_spins_per_A2": 30.6, "mean_speed_1e5_m_s": 6.48, "states_per_eV_and_atom": 0.465}, "PBEsol": {"rho_lambda_1e-16_ohm_m2": 9.69, "ballistic_conductance_1e15_S_m2": {"(001)": 0.787, "(110)": 0.76, "(111)": 0.772, "mean over all planes": 0.774}, "area_of_both_spins_per_A2": 31.6, "mean_speed_1e5_m_s": 6.25, "states_per_eV_and_atom": 0.492}, "RPBE": {"rho_lambda_1e-16_ohm_m2": 9.98, "ballistic_conductance_1e15_S_m2": {"(001)": 0.764, "(110)": 0.738, "(111)": 0.751, "mean over all planes": 0.752}, "area_of_both_spins_per_A2": 30.6, "mean_speed_1e5_m_s": 5.88, "states_per_eV_and_atom": 0.539}, "r²SCAN with spin–orbit coupling": {"rho_lambda_1e-16_ohm_m2": 10.1, "ballistic_conductance_1e15_S_m2": {"(001)": 0.756, "(110)": 0.727, "(111)": 0.741, "mean over all planes": 0.741}, "area_of_both_spins_per_A2": 30.2, "mean_speed_1e5_m_s": 6.39, "states_per_eV_and_atom": 0.464}, "LAK": {"rho_lambda_1e-16_ohm_m2": 10.2, "ballistic_conductance_1e15_S_m2": {"(001)": 0.748, "(110)": 0.721, "(111)": 0.734, "mean over all planes": 0.734}, "area_of_both_spins_per_A2": 29.9, "mean_speed_1e5_m_s": 6.52, "states_per_eV_and_atom": 0.45}, "TASK": {"rho_lambda_1e-16_ohm_m2": 9.53, "ballistic_conductance_1e15_S_m2": {"(001)": 0.799, "(110)": 0.773, "(111)": 0.786, "mean over all planes": 0.787}, "area_of_both_spins_per_A2": 32.1, "mean_speed_1e5_m_s": 6.66, "states_per_eV_and_atom": 0.477}, "HSE06": {"rho_lambda_1e-16_ohm_m2": 11.4, "ballistic_conductance_1e15_S_m2": {"(001)": 0.67, "(110)": 0.651, "(111)": 0.658, "mean over all planes": 0.659}, "area_of_both_spins_per_A2": 26.9, "mean_speed_1e5_m_s": 7.78, "states_per_eV_and_atom": 0.338}}, "mean_rho_lambda": {"range_across_methods_as_percent_of_their_mean": 18.0, "over_copper's_in_the_same_functional": {"r²SCAN": 1.52, "PBEsol": 1.49, "RPBE": 1.44, "r²SCAN with spin–orbit coupling": 1.54, "LAK": 1.55, "TASK": 1.45, "HSE06": 1.73}}, "sheets_in_r²SCAN_at_0_K_with_at_least_1_percent_of_the_area": [{"copies": 1, "form": "closed, around holes", "percent_of_the_area": 21.0, "mean_speed_1e5_m_s": 8.03}, {"copies": 3, "form": "closed, around electrons", "percent_of_the_area": 46.0, "mean_speed_1e5_m_s": 5.06}, {"copies": 1, "form": "closed, around holes", "percent_of_the_area": 10.0, "mean_speed_1e5_m_s": 4.28}, {"copies": 1, "form": "closed, around holes", "percent_of_the_area": 6.4, "mean_speed_1e5_m_s": 8.96}, {"copies": 1, "form": "closed, around holes", "percent_of_the_area": 5.6, "mean_speed_1e5_m_s": 8.77}, {"copies": 1, "form": "closed, around holes", "percent_of_the_area": 4.9, "mean_speed_1e5_m_s": 8.54}, {"copies": 1, "form": "closed, around holes", "percent_of_the_area": 3.3, "mean_speed_1e5_m_s": 9.86}, {"copies": 1, "form": "closed, around holes", "percent_of_the_area": 1.2, "mean_speed_1e5_m_s": 8.65}, {"copies": 1, "form": "closed, around holes", "percent_of_the_area": 1.2, "mean_speed_1e5_m_s": 8.7}], "percent_of_the_projected_states_within_0.1_eV_of_the_Fermi_level_in_r²SCAN": {"Ta s": 3, "Ta p": 1, "Ta d": 10, "Rh s": 3, "Rh p": 4, "Rh d": 79}, "notes_on_the_results": {"doubts": ["In HSE06 the program warned of a possible lower state, with a gap or unpaired spins, though true metals can get that warning too. A search of the primitive cell found none."]}, "run_times": ["r²SCAN relaxation of the crystal, with a search for lower electronic states, in the DFT code (4 atoms): 46 s on 32 vCPUs (AMD EPYC).", "PBEsol relaxation of the crystal, with a search for lower electronic states, in the DFT code (4 atoms): 14 s on 32 vCPUs (AMD EPYC).", "RPBE relaxation of the crystal, with a search for lower electronic states, in the DFT code (4 atoms): 14 s on 32 vCPUs (AMD EPYC).", "r²SCAN Fermi surface, in the DFT code (4 atoms): 14 s on 16 vCPUs (Intel Xeon).", "PBEsol Fermi surface, in the DFT code (4 atoms): 6 s on 16 vCPUs (AMD EPYC).", "RPBE Fermi surface, in the DFT code (4 atoms): 9 s on 16 vCPUs (Intel Xeon).", "r²SCAN with spin–orbit coupling Fermi surface, in the DFT code (4 atoms): 31 s on 16 vCPUs (Intel Xeon).", "LAK Fermi surface, in the DFT code (4 atoms): 8 s on 16 vCPUs (AMD EPYC).", "TASK Fermi surface, in the DFT code (4 atoms): 7 s on 16 vCPUs (AMD EPYC).", "HSE06 Fermi surface, in the DFT code (4 atoms): 19 s on 16 vCPUs (AMD EPYC).", "HSE06 Fermi surface after a search for lower electronic states, in the DFT code (4 atoms): 105 s on 16 vCPUs (Intel Xeon 6975P-C)."]}